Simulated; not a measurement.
{"property": "energy of slip along a plane", "host": "TaAl3", "host_structure": "D0₂₂", "slip": "slip by [0 1 0] on (0 0 1)", "series": ["The slip by [0 1 0] on (0 0 1) in D0₂₂ crystals", "Slip in D0₂₂ TaAl3"], "definition": "It's the generalised stacking-fault energy: the excess over the perfect crystal, for each unit of area, as the crystal above a plane slips on that below. Its highest value is the unstable fault energy, and isn't a dislocation's Peierls barrier. On the straight path the atoms and the cell relax only along the normal. Its second half mirrors its first. On the free path they also relax sideways, at right angles to the vector. No atom relaxes along the vector, and the plane keeps its smallest cell, so a lower route may exist. This slip was chosen for its wide gap and short vector, and needn't be one that the crystal uses. Where the plane has unlike gaps between its layers of atoms, the curve is for one of them, which the structure shows.", "method": "r²SCAN, with plane waves and PAW, in a leaning periodic cell of 20 atoms with no vacuum, and one slip plane in its 21 Å. The learned potential PET-MAD mapped 143 shifts, up to 1.3 Å to either side of the straight path. Its lowest route gave the free path's starts. The plane waves faded out smoothly about a cutoff of 330 eV, with Gaussian smearing of 0.2 eV, and energies are taken to zero width. It was relaxed on 9×9×2 (generalised) k-points, and its energy is on 15×15×2 (generalised). The DFT code's search for lower electronic states ran on each final structure, and included magnetic ones. PBEsol, RPBE and LDA repeated the highest points as single points on r²SCAN's structures, at 300, 300 and 300 eV. The structures were scaled by 0.999 for PBEsol, 1.013 for RPBE and 0.990 for LDA, which brings the pure host to that functional's own volume. There is no spin–orbit coupling, and no vibration or temperature. Neighbours are listed out to 3.31 Å, or to 1.22 times the nearest one's distance if that is more.", "known_errors": "The energy of slip hasn't been checked against measurements. Cells half as long again moved six curves' tops by 0.3% on average. A search on a wider grid, with about four times the points, found no lower unbroken path for any of 20 curves drawn at random.", "geometry_r2SCAN": {"vector_in_the_printed_cells_ang": [-3.835, 0.0, 0.0], "its_length_ang": 3.835, "gap_between_the_atomic_planes_ang": 2.126}, "straight_path": {"highest_energy_mJ_per_m2": {"r2SCAN": 2654, "PBEsol": 2494, "RPBE": 2275, "LDA": 2561}, "agreement": "The methods agree on the sign. They span 379, or 15% of their mean size.", "its_share_of_the_vector": 0.5, "steepest_slope_r2SCAN_GPa": 21.9, "curve_r2SCAN": {"share_of_the_vector": [0.071, 0.143, 0.214, 0.286, 0.357, 0.429, 0.5], "energy_mJ_per_m2": [177, 633, 1217, 1796, 2260, 2551, 2654], "restoring_stress_GPa": [12.37, 19.89, 21.72, 19.16, 13.64, 7.3, 0.0], "expansion_along_the_normal_ang": [0.02, 0.1, 0.19, 0.3, 0.41, 0.5, 0.53], "shortest_distance_across_the_plane_ang": ["Ta–Al 2.72", "Ta–Al 2.64", "Ta–Al 2.62", "Ta–Al 2.63", "Al–Al 2.64", "Al–Al 2.64", "Al–Al 2.63"]}, "at_the_highest_point_r2SCAN": {"on_the_coarser_mesh_mJ_per_m2": 2663, "nearest_inequivalent_atoms": [{"element": "Al", "height_ang": -3.43, "neighbours_ang": "4 Al at 2.712, 2 Al at 2.785, 2 Al at 2.857, 2 Ta at 2.874, 2 Ta at 2.882", "bader_charge_e": 0.32}, {"element": "Al", "height_ang": -1.41, "neighbours_ang": "1 Al at 2.634, 4 Ta at 2.715, 4 Al at 2.785", "bader_charge_e": 0.27}, {"element": "Ta", "height_ang": -1.29, "neighbours_ang": "1 Al at 2.695, 4 Al at 2.715, 4 Al at 2.874", "bader_charge_e": -0.88}, {"element": "Al", "height_ang": 1.23, "neighbours_ang": "1 Al at 2.634, 4 Al at 2.718, 2 Al at 2.895, 2 Ta at 2.921", "bader_charge_e": 0.5}, {"element": "Al", "height_ang": 1.41, "neighbours_ang": "1 Ta at 2.695, 4 Al at 2.718, 2 Al at 2.761, 2 Ta at 2.787", "bader_charge_e": 0.31}, {"element": "Al", "height_ang": 3.39, "neighbours_ang": "4 Ta at 2.712, 2 Al at 2.761, 6 Al at 2.896", "bader_charge_e": 0.5}], "cell_ang": [[3.835, 0.0, 0.0], [0.0, 3.835, 0.0], [0.0, -1.918, 21.787]], "atoms_ang": ["Al 1.918 0.000 1.061", "Al 0.000 1.918 1.061", "Ta 1.918 1.918 3.184", "Al 0.000 0.000 3.217", "Al 0.000 1.918 5.335", "Al 1.918 0.000 5.336", "Ta 0.000 0.000 7.475", "Al 1.918 1.918 7.355", "Al 0.000 0.000 10.171", "Al 1.918 1.918 9.989", "Ta 0.000 1.918 12.193", "Al 1.918 0.000 12.157", "Al 1.918 1.918 14.327", "Al 0.000 0.000 14.327", "Ta 1.918 0.000 16.458", "Al 0.000 1.918 16.453", "Al 0.000 0.000 18.589", "Al 1.918 1.918 18.588", "Ta 0.000 1.918 20.715", "Al 1.918 0.000 20.721"]}}, "free_path": "It leapt 1.1 Å sideways between two points, past a ridge that wasn't calculated, so it gives no barrier.", "perfect_crystal_r2SCAN": {"space_group": "I4/mmm (139)", "unstrained_cell_to_which_the_indices_refer": {"a_ang": 3.835, "b_ang": 3.835, "c_ang": 8.505, "alpha": 90.0, "beta": 90.0, "gamma": 90.0}, "bulk_modulus_at_fixed_shape_and_sites_GPa": 142, "atoms": [{"element": "Al", "neighbours_ang": "4 Al at 2.712, 4 Al at 2.863, 4 Ta at 2.863", "bader_charge_e": 0.4}, {"element": "Ta", "neighbours_ang": "4 Al at 2.712, 8 Al at 2.863", "bader_charge_e": -1.31}]}, "run_times": ["r²SCAN relaxation of the perfect crystal, in the DFT code (4 atoms): 45 s on 8 vCPUs (AMD EPYC).", "a search of paths of slip on the learned potential PET-MAD (12 atoms): 27 s on 16 vCPUs (Intel Xeon).", "r²SCAN single points of the perfect crystal, in the DFT code (20 atoms): 86 s on 8 vCPUs (AMD EPYC).", "r²SCAN relaxations and single points along a slip, in the DFT code, 3 runs (20 atoms): 213 to 1,623 s each on 16 vCPUs (AMD EPYC).", "PBEsol search for the perfect crystal's volume, in the DFT code (4 atoms): 10 s on 8 vCPUs (AMD EPYC).", "PBEsol single points on r²SCAN's structures, in the DFT code (20 atoms): 80 s on 16 vCPUs (AMD EPYC).", "RPBE search for the perfect crystal's volume, in the DFT code (4 atoms): 18 s on 8 vCPUs (AMD EPYC).", "RPBE single points on r²SCAN's structures, in the DFT code (20 atoms): 86 s on 16 vCPUs (AMD EPYC).", "LDA search for the perfect crystal's volume, in the DFT code (4 atoms): 13 s on 8 vCPUs (AMD EPYC).", "LDA single points on r²SCAN's structures, in the DFT code (20 atoms): 92 s on 16 vCPUs (AMD EPYC)."]}